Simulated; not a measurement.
{"formula": "YPt2In3", "space_group": "P6/mmm", "property": "plasma frequency and Fermi velocity", "method": {"name": "r²SCAN", "program": "The DFT code and BoltzTraP2 26.3.1", "known_error": "In our tests on 28 metals, its plasma frequencies missed the measured ones by 13% in the median and were mostly too high, most of all in the magnets Fe and FeSn, at 1.7 and 2.6 times the measured."}, "notes": ["BoltzTraP2 interpolated the bands from 330 irreducible k-points. The sums over the Fermi surface are at 300 K, without spin–orbit coupling. The plasma frequency is Drude's, unscreened. All electrons are taken to have one mean free path λ, which isn't calculated. Correlations that make electrons heavier are left out."], "values": {"plasma_frequency_eV": 5.53, "rms_fermi_velocity_1e5_m_per_s": 8.12, "resistivity_times_mean_free_path_1e-16_ohm_m2": 14.2, "lowest_plasma_frequency_eV": 5.42, "highest_plasma_frequency_eV": 5.74, "resistivity_times_mean_free_path_along_best_axis_1e-16_ohm_m2": 14.2, "resistivity_times_mean_free_path_along_worst_axis_1e-16_ohm_m2": 14.2}, "structure": {"cell": {"a": 5.756, "c": 4.442}, "sites": [["Y", "1a", 0, 0, 0], ["Pt", "2c", "1/3", "2/3", 0], ["In", "3g", 0.5, 0, 0.5]], "relaxed_in": "r²SCAN", "starting_structure": "a guess, made by putting other elements into a structure that a learned potential had relaxed, and scaling its cell"}, "ground_state": {"method": "r²SCAN", "program": "dft", "energy_above_hull_meV_per_atom": 231, "magnetic_order": "none"}, "notes_on_the_results": {"notes": ["The plasma frequency is 5.42 eV in the ab plane and 5.74 along c, with a root mean square of 5.53. On their own k-mesh, these sums have 0.38 states per eV and atom at the Fermi level."]}, "run_times": {"this_property": ["r²SCAN single point with band energies, 2 runs (6 atoms, 441 k-points): 12 s (bands at 60 k-points) and 14 s (bands at 152 k-points) on 4 vCPUs (AMD EPYC).", "r²SCAN single point with band energies, 3 runs (6 atoms, 441 k-points): from 8 s (bands at 330 k-points) to 11 s (bands at 320 k-points) on 16 vCPUs (AMD EPYC), summing to 29 s.", "BoltzTraP2, band interpolation and Boltzmann transport, 3 runs (6 atoms): from 9 s (4 bands, 60 irreducible k-points) to 11 s (5 bands, 152 irreducible k-points) on 4 vCPUs (AMD EPYC), summing to 30 s.", "Together these used 11 vCPU-minutes."]}}